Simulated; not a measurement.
{"material": "P6₃/mmc Ta₂GaC(0001) on P-3m1 Li₂CeP₂(0001)", "family": "metals on semiconductors and insulators", "design": {"substrate": "Li2CeP2", "film": "Ta2GaC", "fit": 1}, "method": "One abrupt interface between two stoichiometric slabs in vacuum, at 0 K, with the film strained to the substrate. Indices are on the axes of each space group's standard setting. Each crystal was relaxed beforehand in r²SCAN+rVV10 in VASP. The learned potential PET-MAD ranked its faces and endings, and with D3 chose the arrangement, and but for magnetic metals and some other magnets set the film's thinning and inner displacements and each slab's far face, which DFT holds as they are. r²SCAN+rVV10 in our DFT code (PAW, 480 eV, dipole correction) relaxed up to 6 Å on each side of the interface, and the same atoms of each slab alone, for up to three pairs of endings. The values are those of the pair with the highest work of separation less the cost of its two cuts, which is the potential's less what the bare slabs gain in DFT. Band edges are those of the unstrained bulk crystals in HSE06, plus any spin–orbit shift from r²SCAN in VASP, lined up by the atoms' potentials in each slab's middle, and followed to the interface along any field there.", "check_against_measurements": {"summary": "The barriers were compared with published measurements on 249 pairs, whatever face was measured and with a pair's two barriers related by its measured gap, and were 0.45 eV off for electrons and 0.53 for holes (root mean square), with the largest misses on wide gaps. Their differences between two substrates under one metal beat predicting none, though for electrons only narrowly without the gaps of over 5 eV, but those between two metals on one substrate didn't: they were 0.44 eV off against 0.38, though 70% of those measured at 0.2 eV or more had the right sign. The works were compared with those of 62 pairs, mostly from liquid drops on ceramics or glass and then raised by 28% (the median by which the solid metals' calculated surface energies exceed their liquids' measured surface tensions), and were 0.76 J/m² too high on average, most of all on nitrides, SiC and diamond, and their differences were worse than predicting none (1.04 against 0.54 J/m²). The dipole is unchecked. Where two metals' barriers were calculated to differ by 0.65 eV or more, the measured difference was typically a third of that, so a ranking of metals is the calculation's, and may not hold in real contacts. The 25 electron barriers that were calculated at 0.6 eV or less, with 1.5 eV or more for holes, were 0.5 eV too low on average. About a fifth of the library was added after this comparison: most of its magnets, ordered alloys and semimetals, every crystal of over 24 atoms, and those with Pr, Nd or a noble gas. Eleven electron barriers with those metals, seven of them Cr's, were then 0.77 eV off, or 0.43 without Cr on BN, which was 2.2 eV too low. Three more were stopped unfinished.", "properties": {"electron barrier": {"bar": "missed, with an error in a change of substrate of 0.63 eV, against a bar of 0.40 and 1.31 for predicting no change", "least_change_taken_as_resolved": "0.65 eV"}, "hole barrier": {"bar": "missed, with an error in a change of substrate of 0.80 eV, against a bar of 0.40 and 1.71 for predicting no change", "least_change_taken_as_resolved": "0.8 eV"}}, "failed": {"a barrier's change between two metals on one substrate": "an error of 0.44 eV, against a bar of 0.40 and 0.38 for predicting no change", "work of separation": "an error in a change of 1.04 J/m², against a bar of 0.45 and 0.54 for predicting no change"}}, "known_limit": "Against measurements of liquid metals on crystals with a gap, this method's works of separation did worse than predicting no change. They are those of ideal, clean faces, and can be many times the measured ones, above all on diamond, SiC and nitrides.", "warnings": ["Nothing tests how far the two crystals would react in time, or whether this interface could be grown. Other faces, endings or oxygen contents can give very different values."], "caution": "Some of these results are doubtful; see the notes after them.", "substrate": {"formula": "Li2CeP2", "space_group": "P-3m1", "lattice_lengths_A": [4.139, 4.139, 6.629], "face": "(0001)", "cells_in_the_ending": 1, "outer_planes_before_relaxing": "Li, P at 1.0 Å, Ce at 2.5 Å", "on_the_relaxed_bare_face": "each element's outermost atom lies at a depth of 0.0 Å for Li, 0.9 Å for P and 2.4 Å for Ce", "hse06_gap_eV": 1.44, "r2scan_rvv10_gap_without_spin_orbit_coupling_eV": 0.93, "spin_orbit_coupling_included": true, "bare_ionisation_energy_eV": 3.95, "bare_electron_affinity_eV": 2.51}, "film": {"formula": "Ta2GaC", "space_group": "P6_3/mmc", "lattice_lengths_A": [3.097, 3.097, 13.534], "face": "(0001)", "cells_in_the_ending": 1, "outer_planes_before_relaxing": "Ta, C at 1.2 Å, Ta at 2.5 Å", "on_the_relaxed_bare_face": "each element's outermost atom lies at a depth of 0.0 Å for Ta, 1.2 Å for C and 4.5 Å for Ga", "note": "The lattice lengths are the unstrained crystal's, and the bare levels the strained film's.", "bare_work_function_eV": 5.04}, "fit": "7 cells of Ta₂GaC(0001) on 4 of Li₂CeP₂(0001), with [1-540] along [11-20], in 59.4 Å² and 136 atoms; the film is strained by +1.1% and +1.1% in the plane and −0.9% along its normal", "values": {"electron_barrier_eV": 0.31, "hole_barrier_eV": 1.13, "work_of_separation_J_per_m2": 2.15, "shortest_distance_across_A": 2.49, "interface_dipole_eV": 2.23}, "standard_errors": {"electron_barrier_eV": 0.2, "hole_barrier_eV": 0.2, "interface_dipole_eV": 0.2}, "definitions": {"electron_barrier_eV": "The substrate's conduction edge less the Fermi level.", "hole_barrier_eV": "The Fermi level less the substrate's valence edge.", "work_of_separation_J_per_m2": "The energy to part the interface into two relaxed slabs, with the film still strained.", "shortest_distance_across_A": "The shortest distance between an atom of the substrate and one of the film.", "interface_dipole_eV": "How far joining raises the film's levels against the substrate's, from where a common vacuum level puts them.", "standard_errors": "Rough allowances for tied endings, a field in a slab, charge in r²SCAN's bands or a semimetal's gap on the k-mesh. They aren't statistical, and leave out the method's own error."}, "search": ["the learned potential PET-MAD, with D3's dispersion, relaxed 32 placings of 2 pairs of endings, and has a work of separation of 2.74 J/m² for this one", "Li₂CeP₂ ends, before relaxing and in one cell of its face, in Li, P at 1.0 Å, Ce at 2.5 Å", "Ta₂GaC ends, before relaxing and in one cell of its face, in Ta, C at 1.2 Å, Ta at 2.5 Å"], "other_endings": ["in the same DFT with Ta₂GaC ending in Ga, Ta at 2.1 Å, which ranks 0.83 J/m² behind: electron barrier 0.40 eV, hole barrier 1.03 eV, dipole +1.55 eV and work of separation 1.37 J/m², with a bare work function of 4.46 eV for Ta₂GaC and Ga–P nearest across (its joined cell's furthest atom, of Ga, moved 1.28 Å; less sure, for charge in r²SCAN's own bands and a rearranged joined cell)"], "bonding": "shortest distance across 2.49 Å (Ta–P, the film's atom first); contacts within 1.17 times their covalent radii and 0.7 Å of both atoms' shortest: Ta–P 20.2 per nm² at 2.49–2.75 Å, Ta–Li 20.2 per nm² at 2.56–3.09 Å", "structure": {"cell_A": [[8.278, 0.0, 0.0], [-4.139, 7.169, 0.0], [0.0, 0.0, 50.4]], "symbols": "Li P Ce P Li Li P Ce P Li Li P Ce P Li Li P Ce P Li Li P Ce P Li Li P Ce P Li Li P Ce P Li Li P Ce P Li Li P Ce P Li Li P Ce P Li Li P Ce P Li Li P Ce P Li Li P Ce P Li Li P Ce P Li Li P Ce P Li Li P Ce P Li Ga Ta C Ta Ga Ta C Ta Ga Ta C Ta Ga Ta C Ta Ga Ta C Ta Ga Ta C Ta Ga Ta C Ta Ga Ta C Ta Ga Ta C Ta Ga Ta C Ta Ga Ta C Ta Ga Ta C Ta Ga Ta C Ta Ga Ta C Ta", "substrate_atoms": 80, "positions_from_the_learned_potential_A": [[2.07, 1.2, 6.56], [0.01, 2.4, 7.41], [0.01, 0.01, 8.96], [2.07, 1.2, 10.48], [-0.0, 2.39, 11.44], [2.07, 1.19, 13.04], [-0.0, 2.39, 14.01], [0.0, 0.0, 15.55], [2.07, 1.19, 17.09], [-0.0, 2.39, 18.07], [2.07, 1.19, 19.67], [-0.0, 2.39, 20.64], [0.0, 0.0, 22.18], [2.07, 1.19, 23.72], [-0.0, 2.39, 24.7], [2.07, 1.19, 26.3], [0.0, 2.32, 27.27], [4.03, 7.08, 28.74], [2.51, 1.5, 30.64], [0.26, 1.93, 30.45], [0.01, 4.79, 6.56], [-2.06, 5.98, 7.41], [-2.06, 3.59, 8.96], [0.0, 4.78, 10.48], [-2.07, 5.97, 11.44], [-0.0, 4.78, 13.04], [-2.07, 5.97, 14.01], [-2.07, 3.58, 15.55], [-0.0, 4.78, 17.09], [-2.07, 5.97, 18.07], [-0.0, 4.78, 19.67], [-2.07, 5.97, 20.64], [-2.07, 3.58, 22.18], [-0.0, 4.78, 23.72], [-2.07, 5.97, 24.7], [-0.0, 4.78, 26.3], [-2.07, 5.97, 27.39], [-1.95, 3.53, 28.74], [0.05, 4.23, 30.64], [-2.06, 5.96, 30.52], [6.21, 1.2, 6.56], [4.14, 2.4, 7.41], [4.15, 0.01, 8.96], [6.21, 1.2, 10.48], [4.14, 2.39, 11.44], [6.21, 1.19, 13.04], [4.14, 2.39, 14.01], [4.14, -0.0, 15.55], [6.21, 1.19, 17.09], [4.14, 2.39, 18.07], [6.21, 1.19, 19.67], [4.14, 2.39, 20.64], [4.14, -0.0, 22.18], [6.21, 1.19, 23.72], [4.14, 2.39, 24.7], [6.21, 1.19, 26.3], [4.19, 2.42, 27.26], [4.12, 0.13, 28.73], [6.21, 1.18, 30.56], [4.4, 2.84, 30.45], [4.14, 4.79, 6.56], [2.07, 5.98, 7.41], [2.08, 3.59, 8.96], [4.14, 4.78, 10.48], [2.07, 5.97, 11.44], [4.14, 4.78, 13.04], [2.07, 5.97, 14.01], [2.07, 3.58, 15.55], [4.14, 4.78, 17.09], [2.07, 5.97, 18.07], [4.14, 4.78, 19.67], [2.07, 5.97, 20.64], [2.07, 3.58, 22.18], [4.14, 4.78, 23.72], [2.07, 5.97, 24.7], [4.14, 4.78, 26.3], [2.01, 6.0, 27.27], [2.07, 3.58, 28.62], [3.64, 5.0, 30.64], [1.54, 5.97, 30.45], [0.89, 6.98, 43.84], [4.43, 1.53, 41.74], [6.21, 1.18, 40.52], [0.88, 6.99, 39.28], [4.43, 1.52, 37.14], [0.91, 6.99, 34.99], [6.21, 1.19, 33.8], [4.43, 1.41, 32.54], [2.66, 1.86, 43.84], [2.07, 3.57, 41.74], [3.84, 3.23, 40.52], [2.66, 1.87, 39.28], [2.07, 3.57, 37.14], [2.64, 1.92, 34.99], [3.82, 3.2, 33.72], [2.07, 3.58, 32.33], [-2.07, 5.96, 43.84], [1.48, 0.5, 41.74], [3.25, 0.16, 40.52], [-2.07, 5.97, 39.28], [1.47, 0.5, 37.14], [-2.07, 5.97, 35.05], [3.23, 0.17, 33.84], [1.49, 0.51, 32.66], [0.3, 3.91, 43.84], [-0.3, 5.62, 41.74], [1.48, 5.28, 40.52], [0.29, 3.92, 39.28], [-0.3, 5.62, 37.14], [0.34, 3.91, 34.99], [1.52, 5.28, 33.72], [-0.3, 5.61, 32.66], [-0.29, 0.84, 43.84], [-0.89, 2.55, 41.74], [0.88, 2.21, 40.52], [-0.3, 0.84, 39.28], [-0.89, 2.55, 37.14], [-0.31, 0.87, 34.99], [0.86, 2.25, 33.72], [-0.99, 2.61, 32.54], [3.25, 4.93, 43.84], [2.66, 6.65, 41.74], [4.43, 6.3, 40.52], [3.25, 4.94, 39.28], [2.66, 6.65, 37.14], [3.21, 4.91, 34.99], [4.43, 6.29, 33.84], [2.76, 6.7, 32.54], [5.62, 2.89, 43.84], [5.02, 4.6, 41.74], [-1.48, 4.26, 40.52], [5.61, 2.89, 39.28], [5.02, 4.6, 37.14], [5.6, 2.88, 34.99], [-1.46, 4.27, 33.84], [5.01, 4.6, 32.66]], "relaxed_positions_A": [[2.07, 1.2, 6.56], [0.01, 2.4, 7.41], [0.01, 0.01, 8.96], [2.07, 1.2, 10.48], [0.0, 2.39, 11.44], [2.07, 1.19, 13.04], [0.0, 2.39, 14.01], [0.0, 0.0, 15.55], [2.07, 1.19, 17.09], [0.0, 2.39, 18.07], [2.07, 1.19, 19.67], [0.0, 2.39, 20.64], [0.0, 0.0, 22.18], [2.07, 1.19, 23.72], [0.0, 2.39, 24.7], [2.07, 1.19, 26.3], [0.0, 2.32, 27.27], [4.01, 7.06, 28.77], [2.51, 1.51, 30.71], [0.28, 1.94, 30.51], [0.01, 4.79, 6.56], [-2.06, 5.98, 7.41], [-2.06, 3.59, 8.96], [0.0, 4.78, 10.48], [-2.07, 5.97, 11.44], [0.0, 4.78, 13.04], [-2.07, 5.97, 14.01], [-2.07, 3.58, 15.55], [0.0, 4.78, 17.09], [-2.07, 5.97, 18.07], [0.0, 4.78, 19.67], [-2.07, 5.97, 20.64], [-2.07, 3.58, 22.18], [0.0, 4.78, 23.72], [-2.07, 5.97, 24.7], [0.0, 4.78, 26.3], [-2.06, 5.97, 27.43], [-1.93, 3.51, 28.76], [0.05, 4.23, 30.72], [-2.05, 5.97, 30.58], [6.21, 1.2, 6.56], [4.14, 2.4, 7.41], [4.15, 0.01, 8.96], [6.21, 1.2, 10.48], [4.14, 2.39, 11.44], [6.21, 1.19, 13.04], [4.14, 2.39, 14.01], [4.14, 0.0, 15.55], [6.21, 1.19, 17.09], [4.14, 2.39, 18.07], [6.21, 1.19, 19.67], [4.14, 2.39, 20.64], [4.14, 0.0, 22.18], [6.21, 1.19, 23.72], [4.14, 2.39, 24.7], [6.21, 1.19, 26.3], [4.19, 2.42, 27.26], [4.13, 0.17, 28.77], [6.21, 1.19, 30.62], [4.38, 2.86, 30.52], [4.14, 4.79, 6.56], [2.07, 5.98, 7.41], [2.08, 3.59, 8.96], [4.14, 4.78, 10.48], [2.07, 5.97, 11.44], [4.14, 4.78, 13.04], [2.07, 5.97, 14.01], [2.07, 3.58, 15.55], [4.14, 4.78, 17.09], [2.07, 5.97, 18.07], [4.14, 4.78, 19.67], [2.07, 5.97, 20.64], [2.07, 3.58, 22.18], [4.14, 4.78, 23.72], [2.07, 5.97, 24.7], [4.14, 4.78, 26.3], [2.02, 6.0, 27.26], [2.06, 3.59, 28.66], [3.62, 5.0, 30.73], [1.53, 5.95, 30.53], [0.89, 6.99, 43.95], [4.43, 1.53, 41.84], [6.21, 1.19, 40.62], [0.88, 7.0, 39.38], [4.43, 1.53, 37.24], [0.89, 7.0, 35.1], [6.21, 1.19, 33.92], [4.45, 1.44, 32.66], [2.66, 1.87, 43.95], [2.07, 3.58, 41.84], [3.84, 3.24, 40.62], [2.66, 1.88, 39.38], [2.07, 3.58, 37.24], [2.63, 1.92, 35.08], [3.83, 3.21, 33.83], [2.07, 3.59, 32.43], [-2.07, 5.97, 43.95], [1.48, 0.51, 41.84], [3.25, 0.17, 40.62], [-2.07, 5.97, 39.38], [1.48, 0.51, 37.24], [-2.08, 5.97, 35.14], [3.24, 0.18, 33.93], [1.49, 0.51, 32.76], [0.3, 3.92, 43.95], [-0.3, 5.63, 41.84], [1.48, 5.29, 40.62], [0.29, 3.92, 39.38], [-0.3, 5.63, 37.24], [0.32, 3.91, 35.09], [1.51, 5.29, 33.84], [-0.3, 5.62, 32.77], [-0.29, 0.85, 43.95], [-0.89, 2.56, 41.84], [0.88, 2.22, 40.62], [-0.3, 0.85, 39.38], [-0.89, 2.56, 37.24], [-0.31, 0.86, 35.1], [0.87, 2.24, 33.83], [-0.98, 2.6, 32.65], [3.26, 4.94, 43.95], [2.66, 6.65, 41.84], [4.43, 6.31, 40.62], [3.25, 4.95, 39.38], [2.66, 6.65, 37.24], [3.21, 4.91, 35.09], [4.43, 6.3, 33.93], [2.75, 6.7, 32.66], [5.62, 2.89, 43.95], [5.02, 4.61, 41.84], [-1.48, 4.26, 40.62], [5.61, 2.9, 39.38], [5.02, 4.61, 37.24], [5.61, 2.89, 35.1], [-1.47, 4.27, 33.94], [5.02, 4.61, 32.76]], "largest_force_eV_per_A": 0.071}, "notes_on_the_results": {"warnings": ["The Fermi level has reached r²SCAN's own conduction band, whose carriers hold it back, so the barriers are less sure. The edges are read just behind the relaxed atoms."]}, "run_times": ["structure search with the learned potential PET-MAD and D3 (136 atoms): 168 s on 16 vCPUs (AMD EPYC).", "r²SCAN+rVV10 potentials and edges of a bulk crystal in our DFT code (5 atoms): 5 s on 16 vCPUs (AMD EPYC).", "HSE06 band edges of a bulk crystal in our DFT code (5 atoms): 21 s on 16 vCPUs (Intel Xeon).", "r²SCAN+rVV10 relaxation of a slab in our DFT code, 3 runs (80 to 136 atoms): 168 to 3,837 s each on 16 vCPUs (Intel Xeon).", "r²SCAN+rVV10 single point of a slab in our DFT code, 2 runs (136 atoms): 4,372 to 5,078 s each on 60 vCPUs (Intel Xeon).", "r²SCAN+rVV10 single point of a slab in our DFT code (80 atoms): 1,716 s on 16 vCPUs (Intel Xeon).", "r²SCAN+rVV10 relaxation of a slab in our DFT code, 2 runs (56 atoms): 70 to 113 s each on 16 vCPUs (Intel Xeon).", "r²SCAN+rVV10 single point of a slab in our DFT code, 2 runs (56 atoms): 82 to 95 s each on 16 vCPUs (AMD EPYC, Intel Xeon)."]}